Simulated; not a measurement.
{"formula": "BaPtAgSn2", "space_group": "P4/nmm", "property": "Bader charges", "method": {"name": "r²SCAN, with Bader's analysis of the density", "program": "our DFT code", "known_error": "In our tests on over 100 crystals, our DFT code's and VASP's mean charges of an element differed by 0.01 e in the median, and by about 0.3 e at most, in perchlorates, where our DFT code's match a calculation with all the electrons."}, "notes": ["Sites are numbered by element in the order of the structure's list, and are given only where an element's atoms differ by 0.05 e or more.", "A Bader charge is not an oxidation state: in a salt it's usually smaller, and in an alloy it also counts how the atoms share the space.", "Our own script averages the atoms' charges, and gives any maximum of the density on a bond between two like atoms of a non-metal or metalloid to those atoms.", "Electrons between the atoms, as in an electride, count as an atom's unless the density has a maximum there.", "The values leave out spin–orbit coupling."], "structure": {"origin_choice": 2, "cell": {"a": 4.808, "c": 10.966}, "sites": [["Ba", "2c", 0.25, 0.25, 0.2496], ["Pt", "2c", 0.25, 0.25, 0.6161], ["Ag", "2a", 0.75, 0.25, 0], ["Sn", "2b", 0.75, 0.25, 0.5], ["Sn", "2c", 0.25, 0.25, 0.8611]], "relaxed_in": "r²SCAN", "starting_structure": "a guess, made by putting other elements into another crystal's structure, and relaxing or resizing it with learned potentials"}, "values": {"mean_charges_e": {"Ba": 1.29, "Pt": -1.34, "Ag": -0.42, "Sn": 0.24}, "charges_of_unlike_sites_e": {"Sn1": 0.52, "Sn2": -0.04}, "mean_basin_volumes_Å3": {"Ba": 26.5, "Pt": 28.0, "Ag": 23.9, "Sn": 24.2}}, "ground_state": {"method": "r²SCAN", "program": "our DFT code", "energy_above_hull_meV_per_atom": 0, "magnetic_order": "none"}, "run_times": {"this_property": ["Our DFT code, r²SCAN single point with Bader charges (10 atoms, 384 k-points): 30 s on 4 vCPUs (AMD EPYC)."]}}